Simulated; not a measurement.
{"material": "Fm-3m K₂S(111) on F-43m InSb(110)", "family": "junctions of semiconductors and insulators", "design": {"substrate": "InSb", "film": "K2S", "fit": 1}, "method": "One abrupt interface between two stoichiometric slabs in vacuum, at 0 K, with the film strained to the substrate. Indices are on the axes of each space group's standard setting. Each crystal was relaxed beforehand in r²SCAN+rVV10 in VASP. The learned potential PET-MAD ranked its faces and endings, and with D3 chose the arrangement, and but for magnetic metals and some other magnets set the film's thinning and inner displacements and each slab's far face, which DFT holds as they are. r²SCAN+rVV10 in our DFT code (PAW, 480 eV, dipole correction) relaxed up to 6 Å on each side of the interface, and the same atoms of each slab alone, for up to three pairs of endings. The values are those of the pair with the highest work of separation less the cost of its two cuts, which is the potential's less what the bare slabs gain in DFT. Band edges are those of the unstrained bulk crystals in HSE06, plus any spin–orbit shift from r²SCAN in VASP, lined up by the atoms' potentials in each slab's middle, and followed to the interface along any field there.", "check_against_measurements": {"summary": "The valence offsets were compared with published measurements on 103 pairs, whatever face was measured, and the conduction offsets on 40, many of them derived from measured gaps. They were 0.91 and 0.93 eV off (root mean square). Half of the valence offsets were within 0.38 eV, but 19 missed by over 1 eV, and the worst by 3.9 eV. Sorted afterwards, those with a face that is said to be made neutral by a partly filled plane, or with a warning of a field, did no better than predicting no change, and those with a gap of over 6 eV were about 1.2 eV off. The work and the dipole are unchecked. About a fifth of the library was added after this comparison: most of its magnets, ordered alloys and semimetals, every crystal of over 24 atoms, and those with Pr, Nd or a noble gas.", "properties": {"valence offset": {"bar": "missed, with a mean error in a change of 0.92 eV, against a bar of 0.35 and 1.76 for predicting no change", "least_change_taken_as_resolved": "0.95 eV"}, "conduction offset": {"bar": "missed, with a mean error in a change of 0.70 eV, against a bar of 0.35 and 1.42 for predicting no change", "least_change_taken_as_resolved": "0.95 eV"}}}, "known_limit": "Our DFT code often warns that a k-mesh, which is shifted off Γ, lacks the crystal's symmetry. For 107 bulk crystals with that warning, the HSE06 gaps were within 0.1 eV of VASP's. Its effect on the slabs is untested.", "warnings": ["Nothing tests how far the two crystals would react in time, or whether this interface could be grown. Other faces, endings or oxygen contents can give very different values."], "caution": "Some of these results are doubtful; see the notes after them.", "substrate": {"formula": "InSb", "space_group": "F-43m", "lattice_lengths_A": [6.528, 6.528, 6.528], "face": "(110)", "cells_in_the_ending": 1, "outer_planes_before_relaxing": "InSb, InSb at 2.3 Å", "on_the_relaxed_bare_face": "each element's outermost atom lies at a depth of 0.0 Å for Sb and 0.8 Å for In", "hse06_gap_eV": 0.09, "r2scan_rvv10_gap_without_spin_orbit_coupling_eV": 0.09, "spin_orbit_coupling_included": true, "bare_ionisation_energy_eV": 4.59, "bare_electron_affinity_eV": 4.5}, "film": {"formula": "K2S", "space_group": "Fm-3m", "lattice_lengths_A": [7.365, 7.365, 7.365], "face": "(111)", "cells_in_the_ending": 1, "outer_planes_before_relaxing": "K, S at 1.1 Å, K at 2.1 Å", "on_the_relaxed_bare_face": "each element's outermost atom lies at a depth of 0.0 Å for K and 1.0 Å for S", "note": "The lattice lengths are the unstrained crystal's, and the bare levels the strained film's.", "hse06_gap_eV": 3.36, "r2scan_rvv10_gap_without_spin_orbit_coupling_eV": 2.68, "spin_orbit_coupling_included": false, "bare_ionisation_energy_eV": 3.9, "bare_electron_affinity_eV": 0.54}, "fit": "5 cells of K₂S(111) on 4 of InSb(110), with [1-21] along [1-10], in 120.5 Å² and 155 atoms; the film is strained by +2.3% and +0.3% in the plane and −1.0% along its normal", "values": {"valence_offset_eV": -0.37, "conduction_offset_eV": 2.9, "work_of_separation_J_per_m2": 0.19, "shortest_distance_across_A": 3.44, "interface_dipole_eV": -1.06, "alignment": "straddling (type I), with the lower conduction edge in InSb and the higher valence edge in InSb"}, "standard_errors": {"valence_offset_eV": 0.2, "conduction_offset_eV": 0.2, "interface_dipole_eV": 0.2}, "definitions": {"valence_offset_eV": "The film's valence edge less the substrate's.", "conduction_offset_eV": "The film's conduction edge less the substrate's.", "work_of_separation_J_per_m2": "The energy to part the interface into two relaxed slabs, with the film still strained.", "shortest_distance_across_A": "The shortest distance between an atom of the substrate and one of the film.", "interface_dipole_eV": "How far joining raises the film's levels against the substrate's, from where a common vacuum level puts them.", "standard_errors": "Rough allowances for tied endings, a field in a slab, charge in r²SCAN's bands or a semimetal's gap on the k-mesh. They aren't statistical, and leave out the method's own error."}, "search": ["the learned potential PET-MAD, with D3's dispersion, relaxed 32 placings, and has a work of separation of 0.29 J/m² for this one", "InSb ends, before relaxing and in one cell of its face, in InSb, InSb at 2.3 Å", "K₂S ends, before relaxing and in one cell of its face, in K, S at 1.1 Å, K at 2.1 Å"], "other_endings": [], "bonding": "shortest distance across 3.44 Å (K–Sb, the film's atom first); contacts within 1.17 times their covalent radii and 0.7 Å of both atoms' shortest: K–Sb 3.3 per nm² at 3.44–3.94 Å, K–In 1.7 per nm² at 3.78–3.82 Å", "structure": {"cell_A": [[-9.231, 0.0, 0.0], [-4.616, -13.055, 0.0], [0.0, 0.0, 56.0]], "symbols": "In Sb In Sb In Sb In Sb In Sb In Sb In Sb In Sb In Sb In Sb In Sb In Sb In Sb In Sb In Sb In Sb In Sb In Sb In Sb In Sb In Sb In Sb In Sb In Sb In Sb In Sb In Sb In Sb In Sb In Sb In Sb In Sb In Sb In Sb In Sb In Sb In Sb In Sb In Sb In Sb K S K K S K K S K K S K K S K K S K K S K K S K K S K K S K K S K K S K K S K K S K K S K K S K K S K K S K K S K K S K K S K K S K K S K K S K K S K", "substrate_atoms": 80, "positions_from_the_learned_potential_A": [[-6.93, -2.79, 7.33], [-9.23, -1.43, 6.51], [-9.22, -6.58, 9.01], [-6.92, -4.94, 9.11], [-6.92, -3.26, 11.38], [-9.23, -1.63, 11.38], [-9.23, -6.53, 13.69], [-6.92, -4.9, 13.69], [-6.92, -3.26, 16.0], [-9.23, -1.63, 16.0], [-9.23, -6.53, 18.3], [-6.92, -4.9, 18.3], [-6.92, -3.26, 20.61], [-9.23, -1.63, 20.61], [-9.23, -6.53, 22.92], [-6.92, -4.9, 22.92], [-6.92, -3.34, 25.3], [-9.23, -1.7, 25.18], [-9.29, -6.09, 26.93], [-6.98, -4.77, 27.81], [-2.31, -2.79, 7.33], [-4.62, -1.43, 6.51], [-4.61, -6.58, 9.01], [-2.3, -4.94, 9.11], [-2.31, -3.26, 11.38], [-4.62, -1.63, 11.38], [-4.62, -6.53, 13.69], [-2.31, -4.9, 13.69], [-2.31, -3.26, 16.0], [-4.62, -1.63, 16.0], [-4.62, -6.53, 18.3], [-2.31, -4.9, 18.3], [-2.31, -3.26, 20.61], [-4.62, -1.63, 20.61], [-4.62, -6.53, 22.92], [-2.31, -4.9, 22.92], [-2.32, -3.31, 25.26], [-4.62, -1.67, 25.22], [-4.63, -6.05, 26.98], [-2.34, -4.66, 27.76], [-6.93, -9.32, 7.33], [-9.23, -7.96, 6.51], [-4.61, -0.06, 9.01], [-6.92, -11.47, 9.11], [-6.92, -9.79, 11.38], [-9.23, -8.16, 11.38], [-4.62, 0.0, 13.69], [-6.92, -11.42, 13.69], [-6.92, -9.79, 16.0], [-9.23, -8.16, 16.0], [-4.62, 0.0, 18.3], [-6.92, -11.42, 18.3], [-6.92, -9.79, 20.61], [-9.23, -8.16, 20.61], [-4.62, 0.0, 22.92], [-6.92, -11.42, 22.92], [-6.9, -9.85, 25.29], [-9.24, -8.23, 25.18], [-9.28, -12.57, 26.99], [-6.94, -11.22, 27.83], [-11.54, -9.32, 7.33], [-4.62, -7.96, 6.51], [-9.22, -0.06, 9.01], [-11.53, -11.47, 9.11], [-11.54, -9.79, 11.38], [-4.62, -8.16, 11.38], [0.0, 0.0, 13.69], [-11.54, -11.42, 13.69], [-11.54, -9.79, 16.0], [-4.62, -8.16, 16.0], [0.0, 0.0, 18.3], [-11.54, -11.42, 18.3], [-11.54, -9.79, 20.61], [-4.62, -8.16, 20.61], [0.0, 0.0, 22.92], [-11.54, -11.42, 22.92], [-11.56, -9.85, 25.26], [-4.61, -8.19, 25.21], [-4.68, -12.58, 26.89], [-11.63, -11.22, 27.75], [-9.87, -5.65, 49.49], [-2.18, -3.04, 48.47], [-3.72, -0.42, 47.42], [-2.18, -3.05, 45.29], [-3.72, -0.43, 44.27], [-9.88, -5.66, 43.24], [-3.71, -0.43, 41.1], [-9.87, -5.65, 40.07], [-2.18, -3.04, 39.03], [-9.86, -5.66, 36.9], [-2.18, -3.04, 35.86], [-3.73, -0.43, 34.78], [-2.18, -3.06, 32.64], [-8.33, -3.01, 31.73], [-9.8, -5.6, 30.7], [-5.26, -8.26, 49.49], [-6.8, -5.65, 48.47], [-8.33, -3.03, 47.42], [-6.79, -5.66, 45.29], [-8.33, -3.04, 44.27], [-5.26, -8.27, 43.24], [-8.33, -3.04, 41.1], [-5.26, -8.26, 40.07], [-6.8, -5.66, 39.03], [-5.25, -8.27, 36.9], [-6.8, -5.65, 35.86], [-8.34, -3.04, 34.81], [-6.75, -5.65, 32.61], [-3.72, -5.71, 31.66], [-5.3, -8.39, 30.37], [-0.64, -0.43, 49.49], [-6.8, -10.87, 48.47], [-8.33, -8.26, 47.42], [-6.79, -10.88, 45.29], [-8.33, -8.26, 44.27], [-0.65, -0.43, 43.24], [-8.33, -8.27, 41.1], [-0.64, -0.43, 40.07], [-6.8, -10.88, 39.03], [-0.63, -0.43, 36.9], [-6.8, -10.88, 35.86], [-8.34, -8.26, 34.78], [-6.76, -10.89, 32.62], [-12.96, -10.9, 31.71], [-0.64, -0.45, 30.54], [-9.87, -10.87, 49.49], [-11.41, -8.26, 48.47], [-3.72, -5.65, 47.42], [-11.41, -8.27, 45.29], [-3.72, -5.65, 44.27], [-9.88, -10.88, 43.24], [-3.71, -5.66, 41.1], [-9.87, -10.88, 40.07], [-11.42, -8.27, 39.03], [-9.86, -10.88, 36.9], [-11.41, -8.26, 35.86], [-3.74, -5.67, 34.78], [-11.42, -8.29, 32.61], [-8.3, -8.24, 31.67], [-9.76, -10.84, 30.64], [-5.26, -3.04, 49.49], [-6.8, -0.43, 48.47], [-12.95, -10.87, 47.42], [-6.79, -0.43, 45.29], [-12.95, -10.88, 44.27], [-5.26, -3.04, 43.24], [-12.94, -10.88, 41.1], [-5.26, -3.04, 40.07], [-6.8, -0.43, 39.03], [-5.25, -3.04, 36.9], [-6.8, -0.43, 35.86], [-12.96, -10.88, 34.81], [-6.77, -0.45, 32.62], [-3.7, -0.46, 31.65], [-5.18, -3.09, 30.45]], "relaxed_positions_A": [[-6.93, -2.79, 7.33], [-9.23, -1.43, 6.51], [-9.22, -6.58, 9.01], [-6.92, -4.94, 9.11], [-6.92, -3.26, 11.38], [-9.23, -1.63, 11.38], [-9.23, -6.53, 13.69], [-6.92, -4.9, 13.69], [-6.92, -3.26, 16.0], [-9.23, -1.63, 16.0], [-9.23, -6.53, 18.3], [-6.92, -4.9, 18.3], [-6.92, -3.26, 20.61], [-9.23, -1.63, 20.61], [-9.23, -6.53, 22.92], [-6.92, -4.9, 22.92], [-6.9, -3.34, 25.32], [-9.22, -1.7, 25.18], [-9.31, -6.08, 26.96], [-7.0, -4.72, 27.82], [-2.31, -2.79, 7.33], [-4.62, -1.43, 6.51], [-4.61, -6.58, 9.01], [-2.3, -4.94, 9.11], [-2.31, -3.26, 11.38], [-4.62, -1.63, 11.38], [-4.62, -6.53, 13.69], [-2.31, -4.9, 13.69], [-2.31, -3.26, 16.0], [-4.62, -1.63, 16.0], [-4.62, -6.53, 18.3], [-2.31, -4.9, 18.3], [-2.31, -3.26, 20.61], [-4.62, -1.63, 20.61], [-4.62, -6.53, 22.92], [-2.31, -4.9, 22.92], [-2.3, -3.34, 25.31], [-4.6, -1.66, 25.23], [-4.65, -6.05, 27.05], [-2.35, -4.65, 27.84], [-6.93, -9.32, 7.33], [-9.23, -7.96, 6.51], [-4.61, -0.06, 9.01], [-6.92, -11.47, 9.11], [-6.92, -9.79, 11.38], [-9.23, -8.16, 11.38], [-4.62, 0.0, 13.69], [-6.92, -11.42, 13.69], [-6.92, -9.79, 16.0], [-9.23, -8.16, 16.0], [-4.62, 0.0, 18.3], [-6.92, -11.42, 18.3], [-6.92, -9.79, 20.61], [-9.23, -8.16, 20.61], [-4.62, 0.0, 22.92], [-6.92, -11.42, 22.92], [-6.9, -9.86, 25.32], [-9.23, -8.23, 25.19], [-9.28, -12.61, 27.1], [-6.94, -11.21, 27.85], [-11.54, -9.32, 7.33], [-4.62, -7.96, 6.51], [-9.22, -0.06, 9.01], [-11.53, -11.47, 9.11], [-11.54, -9.79, 11.38], [-4.62, -8.16, 11.38], [0.0, 0.0, 13.69], [-11.54, -11.42, 13.69], [-11.54, -9.79, 16.0], [-4.62, -8.16, 16.0], [0.0, 0.0, 18.3], [-11.54, -11.42, 18.3], [-11.54, -9.79, 20.61], [-4.62, -8.16, 20.61], [0.0, 0.0, 22.92], [-11.54, -11.42, 22.92], [-11.53, -9.88, 25.31], [-4.6, -8.19, 25.22], [-4.67, -12.59, 26.93], [-11.64, -11.21, 27.83], [-9.87, -5.66, 49.39], [-2.18, -3.05, 48.37], [-3.71, -0.43, 47.32], [-2.17, -3.05, 45.19], [-3.71, -0.44, 44.17], [-9.87, -5.66, 43.14], [-3.7, -0.44, 41.0], [-9.87, -5.66, 39.97], [-2.18, -3.05, 38.93], [-9.86, -5.66, 36.79], [-2.18, -3.05, 35.76], [-3.73, -0.44, 34.71], [-2.18, -3.06, 32.57], [-8.32, -3.02, 31.63], [-9.79, -5.64, 30.73], [-5.25, -8.27, 49.39], [-6.79, -5.66, 48.37], [-8.33, -3.04, 47.32], [-6.79, -5.66, 45.19], [-8.33, -3.05, 44.17], [-5.26, -8.27, 43.14], [-8.32, -3.05, 41.0], [-5.25, -8.27, 39.97], [-6.8, -5.66, 38.93], [-5.24, -8.27, 36.79], [-6.79, -5.66, 35.76], [-8.34, -3.05, 34.76], [-6.72, -5.65, 32.58], [-3.72, -5.71, 31.47], [-5.3, -8.39, 30.39], [-0.64, -0.44, 49.39], [-6.79, -10.88, 48.37], [-8.33, -8.26, 47.32], [-6.79, -10.89, 45.19], [-8.33, -8.27, 44.17], [-0.64, -0.44, 43.14], [-8.32, -8.27, 41.0], [-0.64, -0.44, 39.97], [-6.8, -10.88, 38.93], [-0.63, -0.44, 36.79], [-6.79, -10.88, 35.76], [-8.34, -8.26, 34.74], [-6.74, -10.88, 32.59], [-12.94, -10.91, 31.59], [-0.63, -0.48, 30.55], [-9.87, -10.88, 49.39], [-11.41, -8.27, 48.37], [-3.71, -5.65, 47.32], [-11.4, -8.28, 45.19], [-3.71, -5.66, 44.17], [-9.87, -10.88, 43.14], [-3.7, -5.66, 41.0], [-9.87, -10.88, 39.97], [-11.41, -8.27, 38.93], [-9.86, -10.88, 36.79], [-11.41, -8.27, 35.76], [-3.73, -5.67, 34.72], [-11.43, -8.28, 32.58], [-8.29, -8.24, 31.61], [-9.78, -10.81, 30.69], [-5.25, -3.05, 49.39], [-6.79, -0.43, 48.37], [-12.95, -10.87, 47.32], [-6.79, -0.44, 45.19], [-12.94, -10.88, 44.17], [-5.26, -3.05, 43.14], [-12.94, -10.88, 41.0], [-5.25, -3.05, 39.97], [-6.8, -0.44, 38.93], [-5.24, -3.05, 36.79], [-6.79, -0.44, 35.76], [-12.95, -10.89, 34.75], [-6.77, -0.44, 32.59], [-3.71, -0.44, 31.49], [-5.24, -3.03, 30.45]], "largest_force_eV_per_A": 0.021}, "notes_on_the_results": {"warnings": ["r²SCAN inverts InSb's bands, at least with spin–orbit coupling, so its shifts are those of its p and s levels at Γ, which were told apart once beforehand. Its edges are less sure for that.", "In r²SCAN's narrower gaps the two crystals' bands overlap, so charge that passes between them may make the offsets too small."]}, "run_times": ["structure search with the learned potential PET-MAD and D3 (155 atoms): 218 s on 16 vCPUs (AMD EPYC).", "r²SCAN+rVV10 potentials and edges of a bulk crystal in our DFT code, 2 runs (2 to 3 atoms): 5 to 11 s each on 16 vCPUs (AMD EPYC).", "HSE06 band edges of a bulk crystal in our DFT code, 2 runs (2 to 3 atoms): 6 to 8 s each on 16 vCPUs (AMD EPYC).", "r²SCAN+rVV10 relaxation of a slab in our DFT code, 3 runs (75 to 155 atoms): 40 to 1,082 s each on 16 vCPUs (AMD EPYC, Intel Xeon).", "r²SCAN+rVV10 single point of a slab in our DFT code, 3 runs (75 to 155 atoms): 85 to 525 s each on 16 vCPUs (AMD EPYC, Intel Xeon)."]}